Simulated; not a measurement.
{"formula": "Y7BiP5", "space_group": "Cmcm", "property": "magnetic ground state among collinear orders", "method": {"name": "r²SCAN+rVV10", "program": "dft", "known_error": "On metals with no moment on V to Ni or in an f shell in our tests, it told rightly whether a magnet has a net moment or is an antiferromagnet in 4 of 7, gave moments to 7 of 18 that have no magnetic order, and made weak magnets' moments several times too large. Its competing phases and elements may have used any of our builds. Put on one zero, their energies agreed within 0.13 meV per atom in nine of ten, but about one magnetic run in fifty ended in another state."}, "notes": ["The moments are spins alone, and a site's is that within a sphere whose radius is about 0.4 of its atom's shortest bond.", "A label such as Y1 counts that element's sites, in the structure's order.", "The values leave out spin–orbit coupling."], "caution": "Some of these results are doubtful; see the notes after them.", "values": {"magnetic_order": "antiferromagnetic", "kind_of_order_is_decided_in_this_method": true, "net_moment_μB_per_formula_unit": 0.0, "site_moments_μB": {"Y1": [0.07, -0.07], "Y3": [0.05, -0.05]}, "list_of_orders": [{"order": "the ground state's order", "energy_meV_per_magnetic_atom": -9.1}, {"order": "parallel spins", "energy_meV_per_magnetic_atom": -4.7}, {"order": "no moments", "energy_meV_per_magnetic_atom": 0}]}, "structure": {"cell": {"a": 4.059, "b": 13.247, "c": 23.809}, "sites": [["Y", "4c", 0, 0.4745, 0.25], ["Y", "8f", 0, 0.0917, 0.6038], ["Y", "8f", 0, 0.173, 0.171], ["Y", "8f", 0, 0.3641, 0.5343], ["Bi", "4c", 0, 0.7977, 0.25], ["P", "4a", 0, 0, 0], ["P", "8f", 0, 0.2722, 0.0722], ["P", "8f", 0, 0.4583, 0.642]], "relaxed_in": "r²SCAN+rVV10", "starting_structure": "a guess, made by putting other elements into another crystal's structure, and relaxing or resizing it with learned potentials"}, "ground_state": {"method": "r²SCAN+rVV10", "program": "dft", "energy_above_hull_meV_per_atom": 0}, "notes_on_the_results": {"notes": ["By their coarse meshes of k-points, the list's energies can be several meV off.", "Spins are parallel out to 4.06 Å, and opposed in all of the Y1–Y3 pairs at 4.41 Å and in none of the Y3–Y3 pairs at 5.53 Å. The spins form alternating (012) layers, 1.5 Å apart. DFT often gives a metal weak moments that the real one lacks, so this one's may not be real.", "This is the lowest state found from six collinear starts. The list's distances and energies, per magnetic atom, are from rougher runs with fewer k-points, on the structure relaxed from parallel spins. With the two compared states relaxed and with the full k-points, this state lies 11.3 meV per magnetic atom below the state without moments. The atoms that count as magnetic here are 3/7 of the Y."]}}